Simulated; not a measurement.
{"material": "P-31m CdAs₂O₆(10-10) on Fm-3m ZrO₂(110)", "family": "junctions of semiconductors and insulators", "design": {"substrate": "ZrO2 Fm-3m", "film": "CdAs2O6", "fit": 1}, "method": "One abrupt interface between two stoichiometric slabs in vacuum, at 0 K, with the film strained to the substrate. Indices are on the axes of each space group's standard setting. Each crystal was relaxed beforehand in r²SCAN+rVV10 in VASP. The learned potential PET-MAD ranked its faces and endings, and with D3 chose the arrangement, and but for magnetic metals and some other magnets set the film's thinning and inner displacements and each slab's far face, which DFT holds as they are. r²SCAN+rVV10 in our DFT code (PAW, 480 eV, dipole correction) relaxed up to 6 Å on each side of the interface, and the same atoms of each slab alone, for up to three pairs of endings. The values are those of the pair with the highest work of separation less the cost of its two cuts, which is the potential's less what the bare slabs gain in DFT. Band edges are those of the unstrained bulk crystals in HSE06, plus any spin–orbit shift from r²SCAN in VASP, lined up by the atoms' potentials in each slab's middle, and followed to the interface along any field there.", "check_against_measurements": {"summary": "The valence offsets were compared with published measurements on 103 pairs, whatever face was measured, and the conduction offsets on 40, many of them derived from measured gaps. They were 0.91 and 0.93 eV off (root mean square). Half of the valence offsets were within 0.38 eV, but 19 missed by over 1 eV, and the worst by 3.9 eV. Sorted afterwards, those with a face that is said to be made neutral by a partly filled plane, or with a warning of a field, did no better than predicting no change, and those with a gap of over 6 eV were about 1.2 eV off. The work and the dipole are unchecked. About a fifth of the library was added after this comparison: most of its magnets, ordered alloys and semimetals, every crystal of over 24 atoms, and those with Pr, Nd or a noble gas.", "properties": {"valence offset": {"bar": "missed, with a mean error in a change of 0.92 eV, against a bar of 0.35 and 1.76 for predicting no change", "least_change_taken_as_resolved": "0.95 eV"}, "conduction offset": {"bar": "missed, with a mean error in a change of 0.70 eV, against a bar of 0.35 and 1.42 for predicting no change", "least_change_taken_as_resolved": "0.95 eV"}}}, "known_limit": "Our DFT code often warns that a k-mesh, which is shifted off Γ, lacks the crystal's symmetry. For 107 bulk crystals with that warning, the HSE06 gaps were within 0.1 eV of VASP's. Its effect on the slabs is untested.", "warnings": ["Nothing tests how far the two crystals would react in time, or whether this interface could be grown. Other faces, endings or oxygen contents can give very different values."], "caution": "Some of these results are doubtful; see the notes after them.", "substrate": {"formula": "ZrO2", "space_group": "Fm-3m", "lattice_lengths_A": [5.081, 5.081, 5.081], "face": "(110)", "cells_in_the_ending": 1, "outer_planes_before_relaxing": "ZrO₂, ZrO₂ at 1.8 Å", "on_the_relaxed_bare_face": "each element's outermost atom lies at a depth of 0.0 Å for O and 0.3 Å for Zr", "hse06_gap_eV": 5.0, "r2scan_rvv10_gap_without_spin_orbit_coupling_eV": 3.89, "spin_orbit_coupling_included": true, "bare_ionisation_energy_eV": 6.54, "bare_electron_affinity_eV": 1.54}, "film": {"formula": "CdAs2O6", "space_group": "P-31m", "lattice_lengths_A": [4.844, 4.844, 4.877], "face": "(10-10)", "cells_in_the_ending": 1, "outer_planes_before_relaxing": "AsO₂, CdO₂ at 1.6 Å, AsO₂ at 3.1 Å", "on_the_relaxed_bare_face": "each element's outermost atom lies at a depth of 0.0 Å for O, 1.0 Å for As and 2.0 Å for Cd", "note": "The lattice lengths are the unstrained crystal's, and the bare levels the strained film's.", "hse06_gap_eV": 4.22, "r2scan_rvv10_gap_without_spin_orbit_coupling_eV": 3.05, "spin_orbit_coupling_included": true, "bare_ionisation_energy_eV": 10.31, "bare_electron_affinity_eV": 6.09}, "fit": "3 cells of CdAs₂O₆(10-10) on 4 of ZrO₂(110), with [1-21-3] along [1-10], in 73.0 Å² and 267 atoms; the film is strained by +4.5% and −1.5% in the plane and −0.6% along its normal", "values": {"valence_offset_eV": -0.91, "conduction_offset_eV": -1.68, "work_of_separation_J_per_m2": 1.43, "shortest_distance_across_A": 1.69, "interface_dipole_eV": 2.86, "alignment": "staggered (type II), with the lower conduction edge in CdAs₂O₆ and the higher valence edge in ZrO₂"}, "standard_errors": {}, "definitions": {"valence_offset_eV": "The film's valence edge less the substrate's.", "conduction_offset_eV": "The film's conduction edge less the substrate's.", "work_of_separation_J_per_m2": "The energy to part the interface into two relaxed slabs, with the film still strained.", "shortest_distance_across_A": "The shortest distance between an atom of the substrate and one of the film.", "interface_dipole_eV": "How far joining raises the film's levels against the substrate's, from where a common vacuum level puts them."}, "search": ["the learned potential PET-MAD, with D3's dispersion, relaxed 32 placings, and has a work of separation of 1.44 J/m² for this one", "ZrO₂ ends, before relaxing and in one cell of its face, in ZrO₂, ZrO₂ at 1.8 Å", "CdAs₂O₆ ends, before relaxing and in one cell of its face, in AsO₂, CdO₂ at 1.6 Å, AsO₂ at 3.1 Å"], "other_endings": [], "bonding": "shortest distance across 1.69 Å (As–O, the film's atom first); contacts within 1.17 times their covalent radii and 0.7 Å of both atoms' shortest: As–O 2.7 per nm² at 1.69–1.76 Å, O–Zr 5.5 per nm² at 2.03–2.28 Å", "structure": {"cell_A": [[-7.185, 0.0, 0.0], [-3.593, -10.161, 0.0], [0.0, 0.0, 53.76]], "symbols": "Zr O O Zr O O Zr O O Zr O O Zr O O Zr O O Zr O O Zr O O Zr O O Zr O O Zr O O Zr O O Zr O O Zr O O Zr O O Zr O O Zr O O Zr O O Zr O O Zr O O Zr O O Zr O O Zr O O Zr O O Zr O O Zr O O Zr O O Zr O O Zr O O Zr O O Zr O O Zr O O Zr O O Zr O O Zr O O Zr O O Zr O O Zr O O Zr O O Zr O O Zr O O Zr O O Zr O O Zr O O O O As Cd O O As O O O O As Cd O O As O O O O As Cd O O As O O O O As Cd O O As O O O O As Cd O O As O O O O As Cd O O As O O O O As Cd O O As O O O O As Cd O O As O O O O As Cd O O As O O O O As Cd O O As O O O O As Cd O O As O O O O As Cd O O As O O O O As Cd O O As O O O O As Cd O O As O O O O As Cd O O As O O", "substrate_atoms": 132, "positions_from_the_learned_potential_A": [[-7.18, -5.08, 6.89], [-5.39, -3.85, 6.62], [-5.39, -1.22, 6.62], [-5.39, -2.54, 8.28], [-7.18, -1.28, 8.46], [-7.18, -3.81, 8.46], [-7.19, -5.08, 10.33], [-5.39, -3.81, 10.25], [-5.39, -1.26, 10.26], [-5.39, -2.54, 12.04], [-7.19, -1.27, 12.04], [-7.19, -3.81, 12.04], [-7.19, -5.08, 13.84], [-5.39, -3.81, 13.84], [-5.39, -1.27, 13.84], [-5.39, -2.54, 15.64], [-7.19, -1.27, 15.64], [-7.19, -3.81, 15.64], [-7.19, -5.08, 17.43], [-5.39, -3.81, 17.43], [-5.39, -1.27, 17.43], [-5.39, -2.54, 19.23], [-7.19, -1.27, 19.23], [-7.19, -3.81, 19.23], [-7.22, -5.05, 21.03], [-5.41, -3.87, 20.93], [-5.41, -1.28, 20.98], [-5.38, -2.48, 22.83], [-7.17, -1.23, 22.82], [-7.1, -3.76, 22.79], [-7.09, -4.94, 24.6], [-5.36, -3.77, 24.63], [-5.33, -1.24, 24.53], [-3.59, -5.08, 6.89], [-1.8, -3.85, 6.62], [-1.8, -1.22, 6.62], [-1.79, -2.54, 8.28], [-3.59, -1.28, 8.46], [-3.59, -3.81, 8.46], [-3.59, -5.08, 10.33], [-1.8, -3.81, 10.25], [-1.8, -1.26, 10.26], [-1.8, -2.54, 12.04], [-3.59, -1.27, 12.04], [-3.59, -3.81, 12.04], [-3.59, -5.08, 13.84], [-1.8, -3.81, 13.84], [-1.8, -1.27, 13.84], [-1.8, -2.54, 15.64], [-3.59, -1.27, 15.64], [-3.59, -3.81, 15.64], [-3.59, -5.08, 17.43], [-1.8, -3.81, 17.43], [-1.8, -1.27, 17.43], [-1.8, -2.54, 19.23], [-3.59, -1.27, 19.23], [-3.59, -3.81, 19.23], [-3.54, -5.05, 20.99], [-1.78, -3.85, 21.01], [-1.77, -1.3, 21.0], [-1.79, -2.56, 22.96], [-3.58, -1.27, 22.71], [-3.67, -3.75, 22.71], [-3.76, -4.96, 24.48], [-1.83, -4.1, 24.36], [-1.82, -1.27, 24.53], [-3.59, -0.0, 6.89], [-5.39, -8.93, 6.62], [-5.39, -6.3, 6.62], [-5.39, -7.62, 8.28], [-7.18, -6.37, 8.46], [-7.18, -8.89, 8.46], [-7.19, -10.16, 10.33], [-5.39, -8.89, 10.25], [-5.39, -6.34, 10.26], [-5.39, -7.62, 12.04], [-7.19, -6.35, 12.04], [-7.19, -8.89, 12.04], [-3.59, 0.0, 13.84], [-5.39, -8.89, 13.84], [-5.39, -6.35, 13.84], [-5.39, -7.62, 15.64], [-7.19, -6.35, 15.64], [-7.19, -8.89, 15.64], [-3.59, 0.0, 17.43], [-5.39, -8.89, 17.43], [-5.39, -6.35, 17.43], [-5.39, -7.62, 19.23], [-7.19, -6.35, 19.23], [-7.19, -8.89, 19.23], [-3.53, -0.04, 20.99], [-5.41, -8.92, 20.93], [-5.36, -6.37, 21.16], [-5.37, -7.5, 22.86], [-7.43, -6.3, 22.91], [-6.93, -8.87, 23.0], [-3.63, -0.09, 24.54], [-5.13, -9.14, 25.56], [-5.42, -6.3, 24.46], [-7.18, -0.0, 6.89], [-8.98, -8.93, 6.62], [-8.98, -6.3, 6.62], [-8.98, -7.62, 8.28], [-3.59, -6.37, 8.46], [-3.59, -8.89, 8.46], [-3.59, -10.16, 10.33], [-8.98, -8.89, 10.25], [-8.98, -6.34, 10.26], [-8.98, -7.62, 12.04], [-3.59, -6.35, 12.04], [-3.59, -8.89, 12.04], [0.0, 0.0, 13.84], [-8.98, -8.89, 13.84], [-8.98, -6.35, 13.84], [-8.98, -7.62, 15.64], [-3.59, -6.35, 15.64], [-3.59, -8.89, 15.64], [0.0, 0.0, 17.43], [-8.98, -8.89, 17.43], [-8.98, -6.35, 17.43], [-8.98, -7.62, 19.23], [-3.59, -6.35, 19.23], [-3.59, -8.89, 19.23], [-0.05, -0.04, 21.03], [-8.96, -8.94, 21.18], [-9.0, -6.39, 20.93], [-8.95, -7.73, 22.85], [-3.34, -6.34, 22.97], [-3.85, -8.9, 22.94], [-7.12, -0.06, 24.62], [-9.02, -8.9, 24.47], [-8.2, -6.35, 25.7], [-2.8, -0.79, 47.14], [-6.09, -7.9, 47.13], [-6.24, -9.43, 46.51], [-2.65, -2.66, 45.55], [-7.45, -9.2, 45.21], [-5.03, -9.66, 45.21], [-6.24, -9.43, 43.82], [-5.85, -7.63, 43.71], [-3.05, -1.07, 43.72], [-4.86, -9.53, 42.63], [-7.62, -9.34, 42.63], [-4.44, -7.74, 42.5], [-0.85, -0.97, 41.11], [-5.6, -7.43, 41.1], [-3.28, -1.28, 41.11], [-4.43, -0.97, 39.71], [-7.62, -9.34, 39.54], [-4.85, -9.54, 39.53], [-3.05, -1.06, 38.5], [-5.82, -7.64, 38.51], [-6.23, -9.43, 38.33], [-2.65, -2.66, 36.94], [-7.39, -9.12, 36.93], [-5.08, -9.75, 36.94], [-6.23, -9.44, 35.54], [-5.83, -7.64, 35.36], [-3.06, -1.07, 35.36], [-4.85, -9.53, 34.33], [-7.62, -9.33, 34.34], [-4.44, -7.74, 34.16], [-0.85, -0.97, 32.76], [-5.6, -7.43, 32.76], [-3.28, -1.28, 32.77], [-4.43, -0.91, 31.37], [-7.6, -9.32, 31.25], [-4.85, -9.52, 31.11], [-3.13, -1.01, 30.06], [-5.82, -7.56, 30.23], [-6.26, -9.33, 29.92], [-9.63, -9.34, 28.57], [-7.41, -8.87, 28.71], [-5.08, -9.58, 28.45], [-6.04, -8.92, 27.1], [-6.06, -7.26, 27.07], [-7.22, -10.06, 26.57], [-6.4, -4.18, 47.14], [-6.09, -1.13, 47.13], [-6.24, -2.65, 46.51], [-6.24, -6.05, 45.55], [-7.45, -2.42, 45.21], [-5.03, -2.89, 45.21], [-6.24, -2.66, 43.82], [-5.85, -0.86, 43.71], [-6.64, -4.46, 43.72], [-4.86, -2.76, 42.63], [-7.62, -2.56, 42.63], [-4.44, -0.96, 42.5], [-4.44, -4.35, 41.11], [-5.6, -0.66, 41.1], [-6.87, -4.67, 41.11], [-8.03, -4.36, 39.71], [-7.62, -2.56, 39.54], [-4.85, -2.77, 39.53], [-6.65, -4.45, 38.5], [-5.82, -0.86, 38.51], [-6.23, -2.66, 38.33], [-6.24, -6.05, 36.94], [-7.39, -2.35, 36.93], [-5.08, -2.97, 36.94], [-6.23, -2.67, 35.54], [-5.83, -0.87, 35.36], [-6.65, -4.46, 35.36], [-4.85, -2.76, 34.33], [-7.62, -2.56, 34.34], [-4.44, -0.97, 34.16], [-4.44, -4.35, 32.76], [-5.6, -0.66, 32.76], [-6.87, -4.67, 32.77], [-8.03, -4.38, 31.4], [-7.6, -2.54, 31.33], [-4.84, -2.71, 31.05], [-6.68, -4.34, 30.12], [-5.91, -0.78, 30.16], [-6.38, -2.54, 30.04], [-3.26, -2.95, 28.86], [-7.77, -2.26, 28.79], [-5.43, -2.7, 28.37], [-6.84, -2.41, 27.33], [-6.81, -0.88, 26.68], [-7.24, -3.81, 26.56], [-2.8, -7.56, 47.14], [-2.5, -4.52, 47.13], [-2.65, -6.04, 46.51], [-9.83, -9.43, 45.55], [-3.86, -5.81, 45.21], [-8.62, -6.27, 45.21], [-2.65, -6.04, 43.82], [-2.25, -4.25, 43.71], [-3.05, -7.84, 43.72], [-8.45, -6.14, 42.63], [-4.02, -5.95, 42.63], [-8.04, -4.35, 42.5], [-8.04, -7.74, 41.11], [-2.0, -4.04, 41.1], [-3.28, -8.05, 41.11], [-4.43, -7.75, 39.71], [-4.03, -5.95, 39.54], [-8.45, -6.15, 39.53], [-3.05, -7.84, 38.5], [-2.23, -4.25, 38.51], [-2.64, -6.05, 38.33], [-9.83, -9.43, 36.94], [-3.8, -5.74, 36.93], [-8.67, -6.36, 36.94], [-2.64, -6.05, 35.54], [-2.23, -4.26, 35.36], [-3.06, -7.85, 35.36], [-8.44, -6.15, 34.33], [-4.03, -5.94, 34.34], [-8.03, -4.35, 34.16], [-8.04, -7.74, 32.76], [-2.0, -4.04, 32.76], [-3.28, -8.05, 32.77], [-4.43, -7.71, 31.38], [-3.98, -5.94, 31.35], [-8.44, -6.13, 31.11], [-3.11, -7.7, 30.06], [-2.19, -4.16, 30.25], [-2.76, -5.9, 29.95], [-6.09, -5.94, 28.71], [-3.96, -5.22, 28.9], [-8.7, -6.07, 28.49], [-9.37, -6.45, 26.92], [-3.29, -5.26, 26.43], [-2.88, -7.96, 26.98]], "relaxed_positions_A": [[-7.18, -5.08, 6.89], [-5.39, -3.85, 6.62], [-5.39, -1.22, 6.62], [-5.39, -2.54, 8.28], [-7.18, -1.28, 8.46], [-7.18, -3.81, 8.46], [-7.19, -5.08, 10.33], [-5.39, -3.81, 10.25], [-5.39, -1.26, 10.26], [-5.39, -2.54, 12.04], [-7.19, -1.27, 12.04], [-7.19, -3.81, 12.04], [-7.19, -5.08, 13.84], [-5.39, -3.81, 13.84], [-5.39, -1.27, 13.84], [-5.39, -2.54, 15.64], [-7.19, -1.27, 15.64], [-7.19, -3.81, 15.64], [-7.19, -5.08, 17.43], [-5.39, -3.81, 17.43], [-5.39, -1.27, 17.43], [-5.39, -2.54, 19.23], [-7.19, -1.27, 19.23], [-7.19, -3.81, 19.23], [-7.22, -5.06, 21.03], [-5.4, -3.88, 20.94], [-5.41, -1.3, 20.98], [-5.39, -2.49, 22.82], [-7.16, -1.23, 22.83], [-7.11, -3.75, 22.79], [-7.09, -4.94, 24.6], [-5.36, -3.77, 24.65], [-5.33, -1.25, 24.55], [-3.59, -5.08, 6.89], [-1.8, -3.85, 6.62], [-1.8, -1.22, 6.62], [-1.79, -2.54, 8.28], [-3.59, -1.28, 8.46], [-3.59, -3.81, 8.46], [-3.59, -5.08, 10.33], [-1.8, -3.81, 10.25], [-1.8, -1.26, 10.26], [-1.8, -2.54, 12.04], [-3.59, -1.27, 12.04], [-3.59, -3.81, 12.04], [-3.59, -5.08, 13.84], [-1.8, -3.81, 13.84], [-1.8, -1.27, 13.84], [-1.8, -2.54, 15.64], [-3.59, -1.27, 15.64], [-3.59, -3.81, 15.64], [-3.59, -5.08, 17.43], [-1.8, -3.81, 17.43], [-1.8, -1.27, 17.43], [-1.8, -2.54, 19.23], [-3.59, -1.27, 19.23], [-3.59, -3.81, 19.23], [-3.54, -5.05, 20.99], [-1.78, -3.86, 21.03], [-1.77, -1.32, 21.02], [-1.79, -2.55, 22.96], [-3.59, -1.26, 22.72], [-3.67, -3.75, 22.72], [-3.76, -4.96, 24.49], [-1.83, -4.07, 24.38], [-1.83, -1.23, 24.53], [-3.59, -0.0, 6.89], [-5.39, -8.93, 6.62], [-5.39, -6.3, 6.62], [-5.39, -7.62, 8.28], [-7.18, -6.37, 8.46], [-7.18, -8.89, 8.46], [-7.19, -10.16, 10.33], [-5.39, -8.89, 10.25], [-5.39, -6.34, 10.26], [-5.39, -7.62, 12.04], [-7.19, -6.35, 12.04], [-7.19, -8.89, 12.04], [-3.59, 0.0, 13.84], [-5.39, -8.89, 13.84], [-5.39, -6.35, 13.84], [-5.39, -7.62, 15.64], [-7.19, -6.35, 15.64], [-7.19, -8.89, 15.64], [-3.59, 0.0, 17.43], [-5.39, -8.89, 17.43], [-5.39, -6.35, 17.43], [-5.39, -7.62, 19.23], [-7.19, -6.35, 19.23], [-7.19, -8.89, 19.23], [-3.53, -0.05, 20.99], [-5.41, -8.93, 20.94], [-5.36, -6.38, 21.16], [-5.36, -7.5, 22.87], [-7.43, -6.29, 22.92], [-6.93, -8.86, 23.01], [-3.68, -0.09, 24.53], [-4.97, -9.08, 25.61], [-5.42, -6.29, 24.46], [-7.18, -0.0, 6.89], [-8.98, -8.93, 6.62], [-8.98, -6.3, 6.62], [-8.98, -7.62, 8.28], [-3.59, -6.37, 8.46], [-3.59, -8.89, 8.46], [-3.59, -10.16, 10.33], [-8.98, -8.89, 10.25], [-8.98, -6.34, 10.26], [-8.98, -7.62, 12.04], [-3.59, -6.35, 12.04], [-3.59, -8.89, 12.04], [0.0, 0.0, 13.84], [-8.98, -8.89, 13.84], [-8.98, -6.35, 13.84], [-8.98, -7.62, 15.64], [-3.59, -6.35, 15.64], [-3.59, -8.89, 15.64], [0.0, 0.0, 17.43], [-8.98, -8.89, 17.43], [-8.98, -6.35, 17.43], [-8.98, -7.62, 19.23], [-3.59, -6.35, 19.23], [-3.59, -8.89, 19.23], [-0.05, -0.04, 21.03], [-8.95, -8.95, 21.19], [-9.0, -6.41, 20.94], [-8.95, -7.72, 22.84], [-3.33, -6.33, 22.98], [-3.83, -8.89, 22.93], [-7.1, -0.05, 24.62], [-9.02, -8.9, 24.49], [-8.18, -6.34, 25.74], [-2.79, -0.78, 47.16], [-6.07, -7.89, 47.15], [-6.23, -9.41, 46.54], [-2.63, -2.65, 45.58], [-7.44, -9.19, 45.23], [-5.01, -9.65, 45.23], [-6.23, -9.42, 43.84], [-5.83, -7.62, 43.73], [-3.03, -1.06, 43.74], [-4.84, -9.52, 42.66], [-7.6, -9.33, 42.65], [-4.43, -7.73, 42.52], [-0.84, -0.95, 41.13], [-5.58, -7.42, 41.12], [-3.27, -1.27, 41.13], [-4.42, -0.96, 39.73], [-7.61, -9.32, 39.56], [-4.84, -9.53, 39.56], [-3.04, -1.05, 38.53], [-5.81, -7.62, 38.53], [-6.22, -9.42, 38.35], [-2.63, -2.65, 36.96], [-7.38, -9.11, 36.95], [-5.06, -9.73, 36.96], [-6.22, -9.43, 35.56], [-5.81, -7.63, 35.39], [-3.04, -1.06, 35.39], [-4.84, -9.52, 34.36], [-7.61, -9.32, 34.36], [-4.42, -7.73, 34.18], [-0.84, -0.95, 32.79], [-5.58, -7.42, 32.78], [-3.27, -1.27, 32.79], [-4.41, -0.89, 31.39], [-7.59, -9.31, 31.28], [-4.83, -9.5, 31.12], [-3.11, -0.99, 30.09], [-5.81, -7.54, 30.26], [-6.26, -9.31, 29.93], [-9.61, -9.33, 28.6], [-7.42, -8.86, 28.75], [-5.06, -9.55, 28.48], [-5.92, -8.88, 27.07], [-6.03, -7.23, 27.08], [-7.13, -10.0, 26.55], [-6.38, -4.16, 47.16], [-6.07, -1.12, 47.15], [-6.23, -2.64, 46.54], [-6.23, -6.03, 45.58], [-7.44, -2.41, 45.23], [-5.01, -2.87, 45.23], [-6.23, -2.64, 43.84], [-5.83, -0.85, 43.73], [-6.62, -4.44, 43.74], [-4.84, -2.74, 42.66], [-7.6, -2.55, 42.65], [-4.43, -0.95, 42.52], [-4.43, -4.34, 41.13], [-5.58, -0.64, 41.12], [-6.86, -4.65, 41.13], [-8.01, -4.35, 39.73], [-7.61, -2.55, 39.56], [-4.84, -2.75, 39.56], [-6.63, -4.44, 38.53], [-5.81, -0.85, 38.53], [-6.22, -2.65, 38.35], [-6.23, -6.03, 36.96], [-7.38, -2.34, 36.95], [-5.06, -2.96, 36.96], [-6.22, -2.65, 35.56], [-5.81, -0.86, 35.39], [-6.64, -4.45, 35.39], [-4.84, -2.74, 34.36], [-7.61, -2.54, 34.36], [-4.42, -0.95, 34.18], [-4.43, -4.34, 32.79], [-5.58, -0.64, 32.78], [-6.86, -4.65, 32.79], [-8.02, -4.36, 31.42], [-7.59, -2.53, 31.35], [-4.82, -2.7, 31.07], [-6.66, -4.32, 30.15], [-5.9, -0.77, 30.19], [-6.37, -2.52, 30.07], [-3.24, -2.93, 28.9], [-7.75, -2.25, 28.81], [-5.41, -2.69, 28.39], [-6.82, -2.39, 27.35], [-6.78, -0.86, 26.71], [-7.25, -3.77, 26.56], [-2.79, -7.55, 47.16], [-2.48, -4.5, 47.15], [-2.64, -6.03, 46.54], [-9.82, -9.42, 45.58], [-3.85, -5.8, 45.23], [-8.61, -6.26, 45.23], [-2.63, -6.03, 43.84], [-2.24, -4.23, 43.73], [-3.03, -7.83, 43.74], [-8.44, -6.13, 42.66], [-4.01, -5.94, 42.65], [-8.02, -4.34, 42.52], [-8.02, -7.73, 41.13], [-1.99, -4.03, 41.12], [-3.27, -8.04, 41.13], [-4.42, -7.73, 39.73], [-4.02, -5.94, 39.56], [-8.43, -6.14, 39.56], [-3.04, -7.83, 38.53], [-2.22, -4.24, 38.53], [-2.63, -6.03, 38.35], [-9.82, -9.42, 36.96], [-3.79, -5.72, 36.95], [-8.66, -6.35, 36.96], [-2.62, -6.04, 35.56], [-2.22, -4.24, 35.39], [-3.04, -7.83, 35.39], [-8.43, -6.13, 34.36], [-4.01, -5.93, 34.36], [-8.02, -4.34, 34.18], [-8.02, -7.73, 32.79], [-1.99, -4.03, 32.78], [-3.27, -8.04, 32.79], [-4.42, -7.7, 31.4], [-3.96, -5.92, 31.37], [-8.42, -6.11, 31.13], [-3.1, -7.69, 30.08], [-2.18, -4.15, 30.28], [-2.75, -5.89, 29.97], [-6.07, -5.93, 28.73], [-3.94, -5.21, 28.92], [-8.69, -6.04, 28.51], [-9.35, -6.44, 26.94], [-3.29, -5.26, 26.44], [-2.85, -7.94, 27.03]], "largest_force_eV_per_A": 0.07}, "notes_on_the_results": {"warnings": ["The joined cell has rearranged, moving an atom of O in ZrO₂ by 1.4 Å and an atom of O in CdAs₂O₆ by 1.6 Å, and another search could end elsewhere.", "The crystals have begun to react or mix, and the values include that. These atoms have lost at least half of their shortest bonds to their own crystal, and are bonded to the other: 1 O of ZrO₂ (from Zr to As).", "Alone, the slab of CdAs₂O₆ has rearranged, moving an atom of O by 1.2 Å. Its bare levels are that slab's, and the work is measured against it."]}, "run_times": ["structure search with the learned potential PET-MAD and D3 (267 atoms): 1,094 s on 16 vCPUs (AMD EPYC).", "r²SCAN+rVV10 potentials and edges of a bulk crystal in our DFT code, 2 runs (3 to 9 atoms): 3 to 6 s each on 16 vCPUs (AMD EPYC).", "HSE06 band edges of a bulk crystal in our DFT code, 2 runs (3 to 9 atoms): 7 to 12 s each on 16 vCPUs (AMD EPYC, Intel Xeon).", "r²SCAN+rVV10 relaxation of a slab in our DFT code, 4 runs (132 to 267 atoms): 248 to 3,893 s each on 16 vCPUs (Intel Xeon).", "r²SCAN+rVV10 single point of a slab in our DFT code, 3 runs (132 to 267 atoms): 65 to 345 s each on 16 vCPUs (Intel Xeon)."]}